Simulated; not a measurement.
{"material": "Pnma SrCO₃(100) on R-3c Cr₂O₃(0001)", "family": "junctions of semiconductors and insulators", "design": {"substrate": "Cr2O3", "film": "SrCO3", "fit": 1}, "method": "One abrupt interface between two stoichiometric slabs in vacuum, at 0 K, with the film strained to the substrate. Indices are on the axes of each space group's standard setting. Each crystal was relaxed beforehand in r²SCAN+rVV10 in VASP. The learned potential PET-MAD ranked its faces and endings, and with D3 chose the arrangement, and but for magnetic metals and some other magnets set the film's thinning and inner displacements and each slab's far face, which DFT holds as they are. r²SCAN+rVV10 in our DFT code (PAW, 480 eV, dipole correction) relaxed up to 6 Å on each side of the interface, and the same atoms of each slab alone, for up to three pairs of endings. The values are those of the pair with the highest work of separation less the cost of its two cuts, which is the potential's less what the bare slabs gain in DFT. Band edges are those of the unstrained bulk crystals in HSE06, plus any spin–orbit shift from r²SCAN in VASP, lined up by the atoms' potentials in each slab's middle, and followed to the interface along any field there.", "check_against_measurements": {"summary": "The valence offsets were compared with published measurements on 103 pairs, whatever face was measured, and the conduction offsets on 40, many of them derived from measured gaps. They were 0.91 and 0.93 eV off (root mean square). Half of the valence offsets were within 0.38 eV, but 19 missed by over 1 eV, and the worst by 3.9 eV. Sorted afterwards, those with a face that is said to be made neutral by a partly filled plane, or with a warning of a field, did no better than predicting no change, and those with a gap of over 6 eV were about 1.2 eV off. The work and the dipole are unchecked. About a fifth of the library was added after this comparison: most of its magnets, ordered alloys and semimetals, every crystal of over 24 atoms, and those with Pr, Nd or a noble gas.", "properties": {"valence offset": {"bar": "missed, with a mean error in a change of 0.92 eV, against a bar of 0.35 and 1.76 for predicting no change", "least_change_taken_as_resolved": "0.95 eV"}, "conduction offset": {"bar": "missed, with a mean error in a change of 0.70 eV, against a bar of 0.35 and 1.42 for predicting no change", "least_change_taken_as_resolved": "0.95 eV"}}}, "known_limit": "Our DFT code often warns that a k-mesh, which is shifted off Γ, lacks the crystal's symmetry. For 107 bulk crystals with that warning, the HSE06 gaps were within 0.1 eV of VASP's. Its effect on the slabs is untested.", "warnings": ["HSE06 can miss a magnet's gap by over 1 eV. It makes those of iron(III)'s and chromium(III)'s oxides too wide, and those of manganese(II)'s compounds too narrow.", "Nothing tests how far the two crystals would react in time, or whether this interface could be grown. Other faces, endings or oxygen contents can give very different values."], "substrate": {"formula": "Cr2O3", "space_group": "R-3c", "lattice_lengths_A": [4.943, 4.943, 13.626], "face": "(0001)", "cells_in_the_ending": 1, "outer_planes_before_relaxing": "Cr, O₃ at 0.9 Å, Cr at 1.9 Å, Cr at 2.3 Å", "on_the_relaxed_bare_face": "each element's outermost atom lies at a depth of 0.0 Å for Cr and 0.4 Å for O", "space_group_note": "The group is that without the spins. The cell was relaxed in a magnetic order of lower symmetry.", "hse06_gap_eV": 4.54, "r2scan_rvv10_gap_without_spin_orbit_coupling_eV": 2.59, "spin_orbit_coupling_included": false, "bare_ionisation_energy_eV": 6.23, "bare_electron_affinity_eV": 1.69}, "film": {"formula": "SrCO3", "space_group": "Pnma", "lattice_lengths_A": [5.914, 5.107, 8.407], "face": "(100)", "cells_in_the_ending": 1, "outer_planes_before_relaxing": "CO₃, Sr₂ at 1.0 Å, CO₃ at 1.9 Å, CO₃ at 3.0 Å", "on_the_relaxed_bare_face": "each element's outermost atom lies at a depth of 0.0 Å for O, 0.0 Å for C and 0.9 Å for Sr", "note": "The lattice lengths are the unstrained crystal's, and the bare levels the strained film's.", "hse06_gap_eV": 6.4, "r2scan_rvv10_gap_without_spin_orbit_coupling_eV": 5.05, "spin_orbit_coupling_included": true, "bare_ionisation_energy_eV": 7.22, "bare_electron_affinity_eV": 0.81}, "fit": "1 cell of SrCO₃(100) on 2 of Cr₂O₃(0001), with [010] along [1-210], in 42.3 Å² and 150 atoms; the film is strained by +1.8% and −3.2% in the plane and +0.4% along its normal", "values": {"valence_offset_eV": -1.2, "conduction_offset_eV": 0.65, "work_of_separation_J_per_m2": 1.08, "shortest_distance_across_A": 2.11, "interface_dipole_eV": -0.22, "alignment": "straddling (type I), with the lower conduction edge in Cr₂O₃ and the higher valence edge in Cr₂O₃"}, "standard_errors": {}, "definitions": {"valence_offset_eV": "The film's valence edge less the substrate's.", "conduction_offset_eV": "The film's conduction edge less the substrate's.", "work_of_separation_J_per_m2": "The energy to part the interface into two relaxed slabs, with the film still strained.", "shortest_distance_across_A": "The shortest distance between an atom of the substrate and one of the film.", "interface_dipole_eV": "How far joining raises the film's levels against the substrate's, from where a common vacuum level puts them."}, "search": ["the learned potential PET-MAD, with D3's dispersion, relaxed 32 placings, and has a work of separation of 1.01 J/m² for this one", "Cr₂O₃ ends, before relaxing and in one cell of its face, in Cr, O₃ at 0.9 Å, Cr at 1.9 Å, Cr at 2.3 Å", "SrCO₃ ends, before relaxing and in one cell of its face, in CO₃, Sr₂ at 1.0 Å, CO₃ at 1.9 Å, CO₃ at 3.0 Å", "the potential has no spin, and was given Ga in place of Cr"], "other_endings": [], "bonding": "shortest distance across 2.11 Å (O–Cr, the film's atom first); contacts within 1.17 times their covalent radii and 0.7 Å of both atoms' shortest: O–Cr 7.1 per nm² at 2.11–2.21 Å, Sr–O 9.5 per nm² at 2.70–3.05 Å", "magnetism": ["bulk Cr₂O₃ is antiferromagnetic, with 2.8 µB on Cr, which came lowest from 10 collinear starts in VASP's r²SCAN before it was relaxed, by 23 meV for each magnetic atom; longer and non-collinear orders weren't tried, and the real crystal's may differ", "in our DFT code's spheres, which differ from VASP's, its magnetic atoms nearest the interface have 2.2 µB on Cr, against 2.1 µB on Cr at the bare face; inside the slab they have 2.3 to 2.4 µB on Cr", "Cr₂O₃'s cells are counted as magnetic ones, and its slab's moments needn't cancel", "with spins started as in the bulk, the joined cell has 0.0 µB, and its parts 0.0"], "moments_of_the_structures_atoms_bohr_magnetons": [2.08, -0.05, -0.05, -0.05, -2.23, 2.36, 0.0, 0.0, 0.0, -2.3, 2.3, 0.0, 0.0, 0.0, -2.33, 2.36, 0.0, 0.0, 0.0, -2.34, 2.34, -0.0, 0.0, 0.0, -2.34, 2.35, 0.0, 0.0, -0.0, -2.31, 2.33, 0.0, 0.01, 0.01, -2.36, 2.22, 0.01, 0.02, 0.01, -2.21, 2.08, -0.05, -0.05, -0.05, -2.23, 2.36, 0.0, 0.0, 0.0, -2.3, 2.3, 0.0, 0.0, 0.0, -2.33, 2.36, 0.0, 0.0, 0.0, -2.34, 2.34, 0.0, -0.0, 0.0, -2.34, 2.34, 0.0, -0.0, 0.0, -2.34, 2.33, -0.0, -0.0, 0.0, -2.31, 2.31, 0.01, -0.01, 0.02, -2.15, -0.0, 0.0, -0.0, -0.0, 0.0, 0.0, -0.0, 0.0, 0.0, 0.0, 0.0, 0.0, 0.0, -0.0, -0.0, -0.0, 0.0, -0.0, -0.0, -0.0, -0.0, 0.0, 0.0, -0.0, 0.0, -0.0, -0.0, -0.0, 0.0, -0.0, -0.0, 0.0, 0.0, -0.0, 0.0, 0.0, 0.0, -0.0, 0.0, 0.0, 0.0, -0.0, -0.0, -0.0, -0.0, -0.0, -0.0, -0.0, -0.0, -0.0, -0.0, -0.0, -0.0, -0.0, -0.0, -0.0, 0.0, -0.0, -0.0, 0.0, -0.0, -0.0, -0.0, -0.0, -0.0, -0.0, -0.01, -0.01, -0.01, -0.01], "structure": {"cell_A": [[4.943, 0.0, 0.0], [0.0, 8.562, 0.0], [0.0, 0.0, 51.2]], "symbols": "Cr O O O Cr Cr O O O Cr Cr O O O Cr Cr O O O Cr Cr O O O Cr Cr O O O Cr Cr O O O Cr Cr O O O Cr Cr O O O Cr Cr O O O Cr Cr O O O Cr Cr O O O Cr Cr O O O Cr Cr O O O Cr Cr O O O Cr Cr O O O Cr C O O O Sr Sr O O O C C O O O Sr Sr O O O C C O O O Sr Sr O O O C C O O O Sr Sr O O O C C O O O Sr Sr O O O C C O O O Sr Sr O O O C C O O O Sr Sr O O O C", "substrate_atoms": 80, "positions_from_the_learned_potential_A": [[4.94, 2.85, 6.87], [1.76, 2.92, 7.03], [4.12, 1.3, 7.03], [4.01, 4.35, 7.03], [2.47, 1.43, 7.94], [2.47, 4.28, 8.29], [3.23, 2.75, 9.29], [3.24, 0.11, 9.29], [0.94, 1.42, 9.29], [4.94, 2.85, 10.14], [2.47, 1.43, 10.72], [4.18, 1.54, 11.56], [4.18, 4.17, 11.56], [1.52, 2.85, 11.56], [2.47, 4.28, 12.51], [4.94, 2.85, 12.88], [0.76, 1.32, 13.83], [3.23, 2.96, 13.83], [0.95, 4.28, 13.83], [2.47, 1.43, 14.78], [2.47, 4.28, 15.15], [1.71, 0.11, 16.1], [1.71, 2.74, 16.1], [3.99, 1.43, 16.1], [4.94, 2.85, 17.05], [2.47, 1.43, 17.42], [0.76, 4.17, 18.37], [0.76, 1.54, 18.37], [3.42, 2.85, 18.37], [2.47, 4.28, 19.14], [4.94, 2.83, 19.8], [1.71, 2.91, 20.61], [4.2, 1.29, 20.71], [3.97, 4.27, 20.54], [2.48, 1.42, 21.64], [2.45, 4.25, 21.85], [3.17, 2.76, 22.83], [3.26, 0.09, 23.1], [0.86, 1.5, 23.13], [4.89, 3.08, 23.33], [2.47, 7.14, 6.87], [4.23, 7.2, 7.03], [1.64, 5.58, 7.03], [1.54, 0.07, 7.03], [4.94, 5.71, 7.94], [4.94, 0.0, 8.29], [0.76, 7.03, 9.29], [0.77, 4.39, 9.29], [3.42, 5.7, 9.29], [2.47, 7.13, 10.14], [4.94, 5.71, 10.72], [1.71, 5.82, 11.56], [1.71, 8.45, 11.56], [3.99, 7.13, 11.56], [4.94, 8.56, 12.51], [2.47, 7.13, 12.88], [3.23, 5.6, 13.83], [0.76, 7.24, 13.83], [3.42, 8.56, 13.83], [4.94, 5.71, 14.78], [4.94, 8.56, 15.15], [4.18, 4.39, 16.1], [4.18, 7.02, 16.1], [1.52, 5.71, 16.1], [2.47, 7.13, 17.05], [4.94, 5.71, 17.42], [3.23, 8.45, 18.37], [3.23, 5.82, 18.37], [0.95, 7.13, 18.37], [4.94, 8.56, 19.25], [2.48, 7.16, 19.8], [4.21, 7.3, 20.66], [1.68, 5.62, 20.55], [1.54, 8.56, 20.77], [4.94, 5.73, 21.48], [0.01, 0.06, 22.17], [0.7, 7.13, 23.11], [0.82, 4.5, 22.72], [3.42, 5.64, 22.62], [2.5, 7.01, 23.3], [0.23, 0.2, 44.31], [4.06, 8.11, 44.27], [1.34, 8.11, 44.23], [0.23, 1.49, 44.33], [0.22, 6.06, 43.29], [2.7, 1.53, 43.48], [2.7, 5.82, 42.49], [3.81, 3.9, 42.59], [1.58, 3.9, 42.6], [2.7, 4.53, 42.54], [0.23, 0.23, 41.37], [4.06, 0.86, 41.38], [1.34, 0.86, 41.37], [0.23, 7.5, 41.3], [0.23, 3.09, 40.52], [2.7, 7.38, 40.41], [2.7, 3.21, 39.57], [3.81, 5.14, 39.53], [1.59, 5.14, 39.54], [2.7, 4.5, 39.52], [0.23, 0.31, 38.45], [4.05, 8.24, 38.44], [1.35, 8.24, 38.44], [0.23, 1.59, 38.39], [0.23, 5.99, 37.51], [2.7, 1.71, 37.46], [2.7, 5.87, 36.58], [3.82, 3.96, 36.53], [1.58, 3.96, 36.53], [2.7, 4.59, 36.52], [0.23, 0.22, 35.48], [4.05, 0.85, 35.47], [1.35, 0.85, 35.47], [0.23, 7.5, 35.43], [0.23, 3.1, 34.54], [2.7, 7.37, 34.49], [2.7, 3.22, 33.6], [3.82, 5.13, 33.56], [1.58, 5.13, 33.56], [2.7, 4.5, 33.55], [0.23, 0.31, 32.51], [4.05, 8.24, 32.5], [1.35, 8.24, 32.5], [0.23, 1.59, 32.45], [0.23, 5.99, 31.57], [2.7, 1.71, 31.52], [2.7, 5.87, 30.64], [3.82, 3.96, 30.59], [1.58, 3.96, 30.59], [2.7, 4.59, 30.58], [0.23, 0.23, 29.52], [4.06, 0.87, 29.5], [1.34, 0.87, 29.5], [0.23, 7.5, 29.47], [0.22, 3.1, 28.57], [2.7, 7.41, 28.56], [2.7, 3.22, 27.72], [3.81, 5.16, 27.71], [1.59, 5.17, 27.76], [2.7, 4.5, 27.71], [0.19, 0.36, 26.42], [4.03, 8.26, 26.46], [1.31, 8.29, 26.46], [0.17, 1.64, 26.28], [0.29, 6.05, 25.76], [2.62, 1.59, 25.26], [2.76, 5.95, 25.06], [3.97, 4.05, 24.95], [1.76, 3.96, 25.11], [2.81, 4.62, 24.99]], "relaxed_positions_A": [[4.94, 2.85, 6.87], [1.76, 2.92, 7.03], [4.12, 1.3, 7.03], [4.01, 4.35, 7.03], [2.47, 1.43, 7.94], [2.47, 4.28, 8.29], [3.23, 2.75, 9.29], [3.24, 0.11, 9.29], [0.94, 1.42, 9.29], [4.94, 2.85, 10.14], [2.47, 1.43, 10.72], [4.18, 1.54, 11.56], [4.18, 4.17, 11.56], [1.52, 2.85, 11.56], [2.47, 4.28, 12.51], [4.94, 2.85, 12.88], [0.76, 1.32, 13.83], [3.23, 2.96, 13.83], [0.95, 4.28, 13.83], [2.47, 1.43, 14.78], [2.47, 4.28, 15.15], [1.71, 0.11, 16.1], [1.71, 2.74, 16.1], [3.99, 1.43, 16.1], [4.94, 2.85, 17.05], [2.47, 1.43, 17.42], [0.76, 4.17, 18.37], [0.76, 1.54, 18.37], [3.42, 2.85, 18.37], [2.48, 4.28, 19.3], [4.96, 2.85, 19.69], [1.74, 2.92, 20.61], [4.17, 1.34, 20.66], [4.05, 4.32, 20.58], [2.49, 1.44, 21.71], [2.53, 4.25, 21.83], [3.32, 2.78, 22.86], [3.25, 0.11, 23.01], [0.92, 1.51, 23.01], [4.99, 3.07, 23.6], [2.47, 7.14, 6.87], [4.23, 7.2, 7.03], [1.64, 5.58, 7.03], [1.54, 0.07, 7.03], [4.94, 5.71, 7.94], [4.94, 0.0, 8.29], [0.76, 7.03, 9.29], [0.77, 4.39, 9.29], [3.42, 5.7, 9.29], [2.47, 7.13, 10.14], [4.94, 5.71, 10.72], [1.71, 5.82, 11.56], [1.71, 8.45, 11.56], [3.99, 7.13, 11.56], [4.94, 8.56, 12.51], [2.47, 7.13, 12.88], [3.23, 5.6, 13.83], [0.76, 7.24, 13.83], [3.42, 8.56, 13.83], [4.94, 5.71, 14.78], [4.94, 8.56, 15.15], [4.18, 4.39, 16.1], [4.18, 7.02, 16.1], [1.52, 5.71, 16.1], [2.47, 7.13, 17.05], [4.94, 5.71, 17.42], [3.23, 8.45, 18.37], [3.23, 5.82, 18.37], [0.95, 7.13, 18.37], [4.95, 8.57, 19.34], [2.48, 7.16, 19.69], [4.19, 7.29, 20.67], [1.73, 5.62, 20.61], [1.53, 8.58, 20.69], [4.98, 5.76, 21.61], [0.01, 0.08, 21.98], [0.74, 7.13, 23.01], [0.86, 4.45, 22.75], [3.46, 5.65, 22.77], [2.52, 7.03, 23.4], [0.2, 0.17, 44.3], [4.03, 8.08, 44.25], [1.3, 8.08, 44.21], [0.2, 1.46, 44.32], [0.19, 6.04, 43.28], [2.67, 1.5, 43.47], [2.66, 5.8, 42.48], [3.77, 3.87, 42.58], [1.55, 3.88, 42.59], [2.66, 4.51, 42.53], [0.19, 0.2, 41.36], [4.03, 0.84, 41.37], [1.3, 0.84, 41.35], [0.19, 7.47, 41.29], [0.19, 3.06, 40.51], [2.66, 7.36, 40.4], [2.66, 3.19, 39.56], [3.77, 5.12, 39.52], [1.55, 5.12, 39.53], [2.66, 4.47, 39.51], [0.19, 0.28, 38.43], [4.01, 8.21, 38.43], [1.31, 8.21, 38.43], [0.19, 1.56, 38.38], [0.19, 5.97, 37.5], [2.66, 1.69, 37.45], [2.67, 5.84, 36.57], [3.78, 3.93, 36.51], [1.54, 3.93, 36.52], [2.67, 4.56, 36.51], [0.19, 0.19, 35.47], [4.02, 0.83, 35.46], [1.31, 0.82, 35.46], [0.19, 7.47, 35.41], [0.19, 3.07, 34.53], [2.66, 7.35, 34.48], [2.66, 3.19, 33.59], [3.78, 5.1, 33.55], [1.54, 5.11, 33.55], [2.66, 4.48, 33.54], [0.19, 0.28, 32.5], [4.01, 8.21, 32.49], [1.31, 8.21, 32.49], [0.19, 1.56, 32.44], [0.19, 5.97, 31.56], [2.66, 1.69, 31.51], [2.67, 5.84, 30.63], [3.78, 3.93, 30.58], [1.54, 3.93, 30.58], [2.67, 4.56, 30.57], [0.19, 0.21, 29.5], [4.02, 0.85, 29.48], [1.31, 0.86, 29.49], [0.19, 7.48, 29.47], [0.19, 3.07, 28.55], [2.65, 7.38, 28.56], [2.66, 3.2, 27.74], [3.76, 5.15, 27.76], [1.54, 5.14, 27.75], [2.65, 4.49, 27.73], [0.14, 0.29, 26.39], [3.97, 8.2, 26.44], [1.26, 8.22, 26.45], [0.13, 1.57, 26.22], [0.12, 5.97, 25.76], [2.59, 1.5, 25.23], [2.5, 5.78, 25.1], [3.76, 3.94, 25.09], [1.54, 3.76, 25.09], [2.59, 4.48, 25.04]], "largest_force_eV_per_A": 0.074}, "run_times": ["structure search with the learned potential PET-MAD and D3 (150 atoms): 535 s on 16 vCPUs (AMD EPYC).", "r²SCAN+rVV10 potentials and edges of a bulk crystal in our DFT code, 2 runs (10 to 20 atoms): 7 to 21 s each on 16 vCPUs (AMD EPYC).", "HSE06 band edges of a bulk crystal in our DFT code, 2 runs (10 to 20 atoms): 9 to 43 s each on 16 vCPUs (AMD EPYC, Intel Xeon).", "r²SCAN+rVV10 relaxation of a slab in our DFT code, 3 runs (70 to 150 atoms): 65 to 1,263 s each on 16 vCPUs (AMD EPYC, Intel Xeon).", "r²SCAN+rVV10 single point of a slab in our DFT code, 3 runs (70 to 150 atoms): 30 to 315 s each on 16 vCPUs (AMD EPYC)."]}